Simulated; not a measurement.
{"material": "I4/mmm Pt₂Si(112) on R3c BiFeO₃(11-20)", "family": "metals on semiconductors and insulators", "design": {"substrate": "BiFeO3", "film": "Pt2Si", "fit": 1}, "method": "One abrupt interface between two stoichiometric slabs in vacuum, at 0 K, with the film strained to the substrate. Indices are on the axes of each space group's standard setting. Each crystal was relaxed beforehand in r²SCAN+rVV10 in VASP. The learned potential PET-MAD ranked its faces and endings, and with D3 chose the arrangement, and but for magnetic metals and some other magnets set the film's thinning and inner displacements and each slab's far face, which DFT holds as they are. r²SCAN+rVV10 in our DFT code (PAW, 480 eV, dipole correction) relaxed up to 6 Å on each side of the interface, and the same atoms of each slab alone, for up to three pairs of endings. The values are those of the pair with the highest work of separation less the cost of its two cuts, which is the potential's less what the bare slabs gain in DFT. Band edges are those of the unstrained bulk crystals in HSE06, plus any spin–orbit shift from r²SCAN in VASP, lined up by the atoms' potentials in each slab's middle, and followed to the interface along any field there.", "check_against_measurements": {"summary": "The barriers were compared with published measurements on 249 pairs, whatever face was measured and with a pair's two barriers related by its measured gap, and were 0.45 eV off for electrons and 0.53 for holes (root mean square), with the largest misses on wide gaps. Their differences between two substrates under one metal beat predicting none, though for electrons only narrowly without the gaps of over 5 eV, but those between two metals on one substrate didn't: they were 0.44 eV off against 0.38, though 70% of those measured at 0.2 eV or more had the right sign. The works were compared with those of 62 pairs, mostly from liquid drops on ceramics or glass and then raised by 28% (the median by which the solid metals' calculated surface energies exceed their liquids' measured surface tensions), and were 0.76 J/m² too high on average, most of all on nitrides, SiC and diamond, and their differences were worse than predicting none (1.04 against 0.54 J/m²). The dipole is unchecked. Where two metals' barriers were calculated to differ by 0.65 eV or more, the measured difference was typically a third of that, so a ranking of metals is the calculation's, and may not hold in real contacts. The 25 electron barriers that were calculated at 0.6 eV or less, with 1.5 eV or more for holes, were 0.5 eV too low on average. About a fifth of the library was added after this comparison: most of its magnets, ordered alloys and semimetals, every crystal of over 24 atoms, and those with Pr, Nd or a noble gas. Eleven electron barriers with those metals, seven of them Cr's, were then 0.77 eV off, or 0.43 without Cr on BN, which was 2.2 eV too low. Three more were stopped unfinished.", "properties": {"electron barrier": {"bar": "missed, with an error in a change of substrate of 0.63 eV, against a bar of 0.40 and 1.31 for predicting no change", "least_change_taken_as_resolved": "0.65 eV"}, "hole barrier": {"bar": "missed, with an error in a change of substrate of 0.80 eV, against a bar of 0.40 and 1.71 for predicting no change", "least_change_taken_as_resolved": "0.8 eV"}}, "failed": {"a barrier's change between two metals on one substrate": "an error of 0.44 eV, against a bar of 0.40 and 0.38 for predicting no change", "work of separation": "an error in a change of 1.04 J/m², against a bar of 0.45 and 0.54 for predicting no change"}}, "known_limit": "Against measurements of liquid metals on crystals with a gap, this method's works of separation did worse than predicting no change. They are those of ideal, clean faces, and can be many times the measured ones, above all on diamond, SiC and nitrides. Our DFT code often warns that a k-mesh, which is shifted off Γ, lacks the crystal's symmetry. For 107 bulk crystals with that warning, the HSE06 gaps were within 0.1 eV of VASP's. Its effect on the slabs is untested.", "warnings": ["HSE06 can miss a magnet's gap by over 1 eV. It makes those of iron(III)'s and chromium(III)'s oxides too wide, and those of manganese(II)'s compounds too narrow.", "Nothing tests how far the two crystals would react in time, or whether this interface could be grown. Other faces, endings or oxygen contents can give very different values."], "caution": "Some of these results are doubtful; see the notes after them.", "substrate": {"formula": "BiFeO3", "space_group": "R3c", "lattice_lengths_A": [5.558, 5.558, 13.717], "face": "(11-20)", "cells_in_the_ending": 1, "outer_planes_before_relaxing": "O, O at 0.4 Å, O at 1.1 Å, Bi₂Fe₂ at 1.5 Å (the cut goes through a plane of O₃, and leaves it partly filled, with O)", "on_the_relaxed_bare_face": "each element's outermost atom lies at a depth of 0.0 Å for O, 1.1 Å for Bi and 1.4 Å for Fe", "space_group_note": "The group is that without the spins. The cell was relaxed in a magnetic order of lower symmetry.", "hse06_gap_eV": 3.38, "r2scan_rvv10_gap_without_spin_orbit_coupling_eV": 1.89, "spin_orbit_coupling_included": false, "bare_ionisation_energy_eV": 7.46, "bare_electron_affinity_eV": 4.08}, "film": {"formula": "Pt2Si", "space_group": "I4/mmm", "lattice_lengths_A": [3.938, 3.938, 5.954], "face": "(112)", "cells_in_the_ending": 1, "outer_planes_before_relaxing": "Pt₂Si, Pt₂Si at 2.0 Å", "on_the_relaxed_bare_face": "each element's outermost atom lies at a depth of 0.0 Å for Si and 0.1 Å for Pt", "note": "The lattice lengths are the unstrained crystal's, and the bare levels the strained film's.", "bare_work_function_eV": 5.4}, "fit": "2 cells of Pt₂Si(112) on 1 of BiFeO₃(11-20), with [1-10] along [1-10-1], in 44.0 Å² and 106 atoms; the film is strained by +0.3% and −3.4% in the plane and +1.8% along its normal", "values": {"electron_barrier_eV": 0.74, "hole_barrier_eV": 2.64, "work_of_separation_J_per_m2": 1.89, "shortest_distance_across_A": 1.69, "interface_dipole_eV": 0.58}, "standard_errors": {"work_of_separation_J_per_m2": 0.13, "electron_barrier_eV": 0.3, "hole_barrier_eV": 0.3, "interface_dipole_eV": 0.22}, "definitions": {"electron_barrier_eV": "The substrate's conduction edge less the Fermi level.", "hole_barrier_eV": "The Fermi level less the substrate's valence edge.", "work_of_separation_J_per_m2": "The energy to part the interface into two relaxed slabs, with the film still strained.", "shortest_distance_across_A": "The shortest distance between an atom of the substrate and one of the film.", "interface_dipole_eV": "How far joining raises the film's levels against the substrate's, from where a common vacuum level puts them.", "standard_errors": "Rough allowances for tied endings, a field in a slab, charge in r²SCAN's bands or a semimetal's gap on the k-mesh. They aren't statistical, and leave out the method's own error."}, "search": ["the learned potential PET-MAD, with D3's dispersion, relaxed 48 placings of 3 pairs of endings, and has a work of separation of 1.52 J/m² for this one", "BiFeO₃ ends, before relaxing and in one cell of its face, in O, O at 0.4 Å, O at 1.1 Å, Bi₂Fe₂ at 1.5 Å (the cut goes through a plane of O₃, and leaves it partly filled, with O)", "Pt₂Si ends, before relaxing and in one cell of its face, in Pt₂Si, Pt₂Si at 2.0 Å", "the potential has no spin, and was given Ga in place of Fe"], "other_endings": ["in the same DFT with BiFeO₃ ending in O, O at 0.4 Å, O at 1.3 Å, Bi₂Fe₂ at 1.7 Å (the cut goes through a plane of O₂, and leaves it partly filled, with O), which ranks 0.02 J/m² behind: electron barrier 0.87 eV, hole barrier 2.51 eV, dipole +0.66 eV and work of separation 1.85 J/m², with a bare ionisation energy of 7.25 eV for BiFeO₃ and Si–O nearest across (its joined cell's furthest atom, of O, moved 0.83 Å)", "in the same DFT with BiFeO₃ ending in O₂, O at 0.9 Å, Bi₂Fe₂ at 1.3 Å, O at 1.7 Å (the cut goes through a plane of O₃, and leaves it partly filled, with O₂), which ranks 0.21 J/m² behind: electron barrier 1.20 eV, hole barrier 2.18 eV, dipole +0.38 eV and work of separation 1.62 J/m², with a bare ionisation energy of 7.19 eV for BiFeO₃ and Si–O nearest across (its joined cell's furthest atom, of O, moved 0.70 Å)", "another pair of endings ties with the first, in this ranking or in the potential's alone, so its values could have come first"], "bonding": "shortest distance across 1.69 Å (Si–O, the film's atom first); contacts within 1.17 times their covalent radii and 0.7 Å of both atoms' shortest: Si–O 4.5 per nm² at 1.69 Å, Pt–Bi 4.5 per nm² at 2.75–2.82 Å", "magnetism": ["bulk BiFeO₃ is antiferromagnetic, with 4.0 µB on Fe, which came lowest from 6 collinear starts in VASP's r²SCAN before it was relaxed, by 89 meV for each magnetic atom; longer and non-collinear orders weren't tried, and the real crystal's may differ", "in our DFT code's spheres, which differ from VASP's, its magnetic atoms nearest the interface have 3.6 µB on Fe, against 3.5 to 3.6 µB on Fe at the bare face; inside the slab they have 3.7 µB on Fe", "BiFeO₃'s cells are counted as magnetic ones, and its slab's moments needn't cancel", "BiFeO₃'s edges leave out spin–orbit coupling", "with spins started as in the bulk, the joined cell has 0.0 µB, and its parts 0.0"], "moments_of_the_structures_atoms_bohr_magnetons": [-0.18, 0.09, -0.06, 0.0, -0.0, 3.6, -3.5, 0.11, -0.01, 0.07, 0.03, -0.05, -0.07, -0.0, 0.0, 3.69, -3.69, 0.06, 0.05, 0.06, -0.08, -0.06, -0.06, -0.0, 0.0, 3.72, -3.74, 0.07, 0.07, 0.07, -0.06, -0.06, -0.06, -0.0, 0.0, 3.74, -3.74, 0.07, 0.07, 0.06, -0.07, -0.07, -0.06, -0.0, 0.0, 3.74, -3.74, 0.05, 0.03, 0.1, -0.04, -0.09, -0.02, 0.0, 0.0, 3.69, -3.69, 0.03, 0.03, -0.05, -0.03, 0.06, -0.02, -0.0, 0.0, 3.55, -3.59, 0.01, -0.08, 0.08, -0.0, -0.0, -0.0, -0.0, -0.0, -0.0, 0.0, 0.0, -0.0, 0.0, -0.0, -0.0, -0.0, -0.01, 0.0, 0.0, -0.0, 0.0, 0.0, 0.0, 0.0, 0.0, -0.0, -0.0, -0.0, -0.0, 0.0, -0.0, -0.0, 0.0, 0.0, 0.01, -0.0, 0.0, 0.0, -0.0], "structure": {"cell_A": [[5.586, 0.0, 0.0], [0.056, 7.88, 0.0], [0.0, 0.0, 44.8]], "symbols": "O O O Bi Bi Fe Fe O O O O O O Bi Bi Fe Fe O O O O O O Bi Bi Fe Fe O O O O O O Bi Bi Fe Fe O O O O O O Bi Bi Fe Fe O O O O O O Bi Bi Fe Fe O O O O O O Bi Bi Fe Fe O O O Pt Pt Si Pt Pt Si Pt Pt Si Pt Pt Si Pt Pt Si Pt Pt Si Pt Pt Si Pt Pt Si Pt Pt Si Pt Pt Si Pt Pt Si Pt Pt Si", "substrate_atoms": 70, "positions_from_the_learned_potential_A": [[1.24, 6.65, 6.76], [1.95, 2.04, 7.12], [0.56, 4.12, 7.77], [2.81, 3.88, 8.02], [2.51, 0.03, 7.76], [0.45, 2.3, 8.38], [0.47, 5.92, 8.26], [0.59, 0.46, 8.69], [2.13, 5.9, 9.26], [4.46, 2.7, 9.36], [1.82, 2.82, 9.69], [4.9, 6.09, 9.7], [3.37, 0.31, 10.53], [0.01, 0.08, 10.91], [5.61, 4.1, 10.99], [3.13, 6.19, 10.85], [3.16, 2.2, 10.89], [3.43, 4.31, 11.3], [4.88, 2.17, 12.01], [1.76, 6.55, 12.17], [4.55, 6.59, 12.37], [2.11, 2.11, 12.52], [0.61, 4.24, 13.26], [2.86, 3.97, 13.64], [2.83, 0.03, 13.64], [0.33, 2.19, 13.64], [0.36, 6.13, 13.64], [0.58, 0.3, 14.03], [2.14, 6.05, 14.77], [4.52, 2.65, 14.91], [1.73, 2.65, 15.15], [4.93, 6.05, 15.3], [3.37, 0.3, 16.04], [0.04, 0.03, 16.42], [0.07, 3.97, 16.42], [3.15, 6.13, 16.42], [3.13, 2.19, 16.42], [3.4, 4.24, 16.8], [4.9, 2.11, 17.55], [1.76, 6.59, 17.69], [4.55, 6.59, 17.93], [2.11, 2.11, 18.08], [0.61, 4.24, 18.82], [2.86, 3.97, 19.2], [2.83, 0.03, 19.2], [0.33, 2.19, 19.2], [0.36, 6.13, 19.2], [0.58, 0.3, 19.58], [2.14, 6.05, 20.32], [4.55, 2.5, 20.56], [1.74, 2.58, 20.65], [4.92, 6.16, 20.88], [3.36, 0.25, 21.76], [0.07, 0.13, 21.76], [0.05, 4.0, 22.03], [3.06, 6.19, 22.01], [3.11, 2.17, 21.95], [3.35, 4.31, 22.29], [4.68, 2.34, 23.3], [1.42, 6.52, 22.92], [4.16, 6.2, 23.98], [1.97, 2.21, 23.43], [0.64, 4.32, 24.34], [2.84, 4.06, 24.68], [3.33, 0.09, 25.1], [0.47, 1.99, 24.5], [0.42, 6.22, 24.48], [0.01, 0.23, 24.96], [1.94, 6.15, 25.64], [1.49, 2.42, 26.0], [0.48, 2.1, 37.94], [3.31, 2.11, 37.94], [4.68, 0.14, 38.04], [3.29, 0.15, 35.92], [0.49, 0.15, 35.92], [1.9, 2.12, 36.01], [0.52, 2.14, 33.9], [3.29, 2.15, 33.89], [4.68, 0.18, 33.91], [3.3, 0.19, 31.88], [0.48, 0.2, 31.86], [1.9, 2.15, 31.82], [0.52, 2.16, 29.78], [3.3, 2.14, 29.83], [4.7, 0.18, 29.8], [3.21, 0.17, 27.82], [0.41, 0.1, 27.82], [1.83, 2.16, 27.62], [0.51, 6.04, 37.94], [3.34, 6.05, 37.94], [4.71, 4.08, 38.04], [3.32, 4.09, 35.92], [0.52, 4.09, 35.92], [1.93, 6.06, 36.01], [0.55, 6.08, 33.9], [3.32, 6.09, 33.89], [4.71, 4.12, 33.91], [3.32, 4.11, 31.87], [0.51, 4.11, 31.87], [1.94, 6.09, 31.85], [0.56, 6.1, 29.88], [3.32, 6.12, 29.87], [4.69, 4.14, 29.81], [3.25, 4.16, 27.86], [0.46, 4.25, 27.87], [1.95, 6.1, 27.37]], "relaxed_positions_A": [[1.24, 6.65, 6.76], [1.95, 2.04, 7.12], [0.56, 4.12, 7.77], [2.81, 3.88, 8.02], [2.51, 0.03, 7.76], [0.45, 2.3, 8.38], [0.47, 5.92, 8.26], [0.59, 0.46, 8.69], [2.13, 5.9, 9.26], [4.46, 2.7, 9.36], [1.82, 2.82, 9.69], [4.9, 6.09, 9.7], [3.37, 0.31, 10.53], [0.01, 0.08, 10.91], [5.61, 4.1, 10.99], [3.13, 6.19, 10.85], [3.16, 2.2, 10.89], [3.43, 4.31, 11.3], [4.88, 2.17, 12.01], [1.76, 6.55, 12.17], [4.55, 6.59, 12.37], [2.11, 2.11, 12.52], [0.61, 4.24, 13.26], [2.86, 3.97, 13.64], [2.83, 0.03, 13.64], [0.33, 2.19, 13.64], [0.36, 6.13, 13.64], [0.58, 0.3, 14.03], [2.14, 6.05, 14.77], [4.52, 2.65, 14.91], [1.73, 2.65, 15.15], [4.93, 6.05, 15.3], [3.37, 0.3, 16.04], [0.04, 0.03, 16.42], [0.07, 3.97, 16.42], [3.15, 6.13, 16.42], [3.13, 2.19, 16.42], [3.4, 4.24, 16.8], [4.9, 2.11, 17.55], [1.76, 6.59, 17.69], [4.55, 6.59, 17.93], [2.11, 2.11, 18.08], [0.61, 4.24, 18.82], [2.86, 3.97, 19.2], [2.83, 0.03, 19.2], [0.33, 2.19, 19.2], [0.36, 6.13, 19.2], [0.58, 0.3, 19.58], [2.14, 6.05, 20.32], [4.68, 2.41, 20.71], [1.81, 2.66, 20.57], [4.92, 6.09, 20.87], [3.26, 0.27, 21.66], [-0.07, 0.18, 21.78], [0.01, 4.1, 21.97], [3.0, 6.15, 22.09], [2.94, 2.22, 22.1], [3.41, 4.22, 22.18], [4.11, 2.04, 23.8], [1.34, 6.39, 22.98], [4.15, 6.41, 23.78], [1.32, 2.02, 23.06], [-0.01, 4.2, 24.44], [3.3, 4.18, 25.01], [3.27, 0.26, 25.07], [0.31, 2.17, 24.59], [0.35, 6.2, 24.54], [-0.07, 0.26, 25.31], [1.86, 6.08, 25.72], [1.83, 2.33, 25.76], [0.57, 2.17, 37.89], [3.4, 2.18, 37.89], [4.77, 0.2, 37.98], [3.38, 0.21, 35.86], [0.58, 0.22, 35.87], [2.0, 2.19, 35.96], [0.61, 2.21, 33.84], [3.38, 2.21, 33.84], [4.78, 0.24, 33.86], [3.38, 0.24, 31.81], [0.56, 0.25, 31.8], [1.99, 2.21, 31.78], [0.62, 2.16, 29.73], [3.38, 2.24, 29.79], [4.75, 0.24, 29.74], [3.1, 0.24, 27.89], [0.31, 0.24, 27.65], [1.91, 2.25, 27.45], [0.6, 6.11, 37.89], [3.43, 6.12, 37.89], [4.8, 4.14, 37.98], [3.41, 4.15, 35.86], [0.61, 4.16, 35.87], [2.02, 6.13, 35.96], [0.64, 6.15, 33.84], [3.41, 6.15, 33.84], [4.8, 4.18, 33.86], [3.41, 4.18, 31.83], [0.61, 4.18, 31.78], [2.02, 6.16, 31.78], [0.66, 6.2, 29.74], [3.41, 6.13, 29.8], [4.82, 4.18, 29.79], [3.37, 4.2, 27.75], [0.54, 4.2, 27.83], [1.92, 6.13, 27.41]], "largest_force_eV_per_A": 0.066}, "notes_on_the_results": {"warnings": ["BiFeO₃'s bare levels, and so the dipole, are those of its partly filled plane, and may be far from a real surface's. So may the line-up, where the crystals hardly bond.", "The Fermi level has reached r²SCAN's own conduction band, whose carriers hold it back, so the barriers are less sure. The edges are read just behind the relaxed atoms."]}, "run_times": ["structure search with the learned potential PET-MAD and D3 (106 atoms): 315 s on 16 vCPUs (AMD EPYC).", "r²SCAN+rVV10 potentials and edges of a bulk crystal in our DFT code (10 atoms): 40 s on 16 vCPUs (AMD EPYC).", "HSE06 band edges of a bulk crystal in our DFT code (10 atoms): 28 s on 16 vCPUs (AMD EPYC).", "r²SCAN+rVV10 relaxation of a slab in our DFT code, 8 runs (36 to 106 atoms): 30 to 2,264 s each on 16 vCPUs (AMD EPYC, Intel Xeon).", "r²SCAN+rVV10 single point of a slab in our DFT code, 3 runs (106 atoms): 255 to 341 s each on 60 vCPUs (AMD EPYC, Intel Xeon).", "r²SCAN+rVV10 single point of a slab in our DFT code, 4 runs (36 to 70 atoms): 21 to 1,054 s each on 16 vCPUs (AMD EPYC, Intel Xeon)."]}